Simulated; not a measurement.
{"material": "Fm-3m Co(100) on R-3c AlF₃(01-12)", "family": "metals on semiconductors and insulators", "design": {"substrate": "AlF3", "film": "Co Fm-3m", "fit": 1}, "method": "One abrupt interface between two stoichiometric slabs in vacuum, at 0 K, with the film strained to the substrate. Indices are on the axes of each space group's standard setting. Each crystal was relaxed beforehand in r²SCAN+rVV10 in VASP. The learned potential PET-MAD ranked its faces and endings, and with D3 chose the arrangement, and but for magnetic metals and some other magnets set the film's thinning and inner displacements and each slab's far face, which DFT holds as they are. r²SCAN+rVV10 in our DFT code (PAW, 480 eV, dipole correction) relaxed up to 6 Å on each side of the interface, and the same atoms of each slab alone, for up to three pairs of endings. The values are those of the pair with the highest work of separation less the cost of its two cuts, which is the potential's less what the bare slabs gain in DFT. Band edges are those of the unstrained bulk crystals in HSE06, plus any spin–orbit shift from r²SCAN in VASP, lined up by the atoms' potentials in each slab's middle, and followed to the interface along any field there.", "check_against_measurements": {"summary": "The barriers were compared with published measurements on 249 pairs, whatever face was measured and with a pair's two barriers related by its measured gap, and were 0.45 eV off for electrons and 0.53 for holes (root mean square), with the largest misses on wide gaps. Their differences between two substrates under one metal beat predicting none, though for electrons only narrowly without the gaps of over 5 eV, but those between two metals on one substrate didn't: they were 0.44 eV off against 0.38, though 70% of those measured at 0.2 eV or more had the right sign. The works were compared with those of 62 pairs, mostly from liquid drops on ceramics or glass and then raised by 28% (the median by which the solid metals' calculated surface energies exceed their liquids' measured surface tensions), and were 0.76 J/m² too high on average, most of all on nitrides, SiC and diamond, and their differences were worse than predicting none (1.04 against 0.54 J/m²). The dipole is unchecked. Where two metals' barriers were calculated to differ by 0.65 eV or more, the measured difference was typically a third of that, so a ranking of metals is the calculation's, and may not hold in real contacts. The 25 electron barriers that were calculated at 0.6 eV or less, with 1.5 eV or more for holes, were 0.5 eV too low on average. About a fifth of the library was added after this comparison: most of its magnets, ordered alloys and semimetals, every crystal of over 24 atoms, and those with Pr, Nd or a noble gas. Eleven electron barriers with those metals, seven of them Cr's, were then 0.77 eV off, or 0.43 without Cr on BN, which was 2.2 eV too low. Three more were stopped unfinished.", "properties": {"electron barrier": {"bar": "missed, with an error in a change of substrate of 0.63 eV, against a bar of 0.40 and 1.31 for predicting no change", "least_change_taken_as_resolved": "0.65 eV"}, "hole barrier": {"bar": "missed, with an error in a change of substrate of 0.80 eV, against a bar of 0.40 and 1.71 for predicting no change", "least_change_taken_as_resolved": "0.8 eV"}}, "failed": {"a barrier's change between two metals on one substrate": "an error of 0.44 eV, against a bar of 0.40 and 0.38 for predicting no change", "work of separation": "an error in a change of 1.04 J/m², against a bar of 0.45 and 0.54 for predicting no change"}}, "warnings": ["Nothing tests how far the two crystals would react in time, or whether this interface could be grown. Other faces, endings or oxygen contents can give very different values."], "caution": "Some of these results are doubtful; see the notes after them.", "substrate": {"formula": "AlF3", "space_group": "R-3c", "lattice_lengths_A": [4.795, 4.795, 12.48], "face": "(01-12)", "cells_in_the_ending": 1, "outer_planes_before_relaxing": "F, F₂ at 1.4 Å, Al₂ at 1.7 Å, F₂ at 2.1 Å (the cut goes through a plane of F₂, and leaves it partly filled, with F)", "on_the_relaxed_bare_face": "each element's outermost atom lies at a depth of 0.0 Å for F and 1.6 Å for Al", "hse06_gap_eV": 10.75, "r2scan_rvv10_gap_without_spin_orbit_coupling_eV": 9.22, "spin_orbit_coupling_included": false, "bare_ionisation_energy_eV": 13.55, "bare_electron_affinity_eV": 2.8}, "film": {"formula": "Co", "space_group": "Fm-3m", "lattice_lengths_A": [3.502, 3.502, 3.502], "face": "(100)", "cells_in_the_ending": 1, "outer_planes_before_relaxing": "Co, Co at 1.8 Å", "note": "The lattice lengths are the unstrained crystal's, and the bare levels the strained film's.", "bare_work_function_eV": 4.49}, "fit": "4 cells of Co(100) on 1 of AlF₃(01-12), with [01-1] along [2-1-10], in 24.0 Å² and 76 atoms; the film is strained by +0.9% and −3.2% in the plane and +1.3% along its normal", "values": {"electron_barrier_eV": 1.99, "hole_barrier_eV": 8.76, "work_of_separation_J_per_m2": 0.47, "shortest_distance_across_A": 2.07, "interface_dipole_eV": -0.3}, "standard_errors": {}, "definitions": {"electron_barrier_eV": "The substrate's conduction edge less the Fermi level.", "hole_barrier_eV": "The Fermi level less the substrate's valence edge.", "work_of_separation_J_per_m2": "The energy to part the interface into two relaxed slabs, with the film still strained.", "shortest_distance_across_A": "The shortest distance between an atom of the substrate and one of the film.", "interface_dipole_eV": "How far joining raises the film's levels against the substrate's, from where a common vacuum level puts them."}, "search": ["the learned potential PET-MAD, with D3's dispersion, relaxed 32 placings, and has a work of separation of 0.62 J/m² for this one", "AlF₃ ends, before relaxing and in one cell of its face, in F, F₂ at 1.4 Å, Al₂ at 1.7 Å, F₂ at 2.1 Å (the cut goes through a plane of F₂, and leaves it partly filled, with F)", "the potential has no spin, and was given Ni in place of Co", "in the search, ferromagnetic Co kept its bulk's structure throughout"], "other_endings": [], "bonding": "shortest distance across 2.07 Å (Co–F, the film's atom first); contacts within 1.17 times their covalent radii and 0.7 Å of both atoms' shortest: Co–F 4.2 per nm² at 2.07 Å", "structure": {"cell_A": [[4.795, 0.0, 0.0], [0.0, 4.997, 0.0], [0.0, 0.0, 48.0]], "symbols": "F F F Al Al F F F F F F Al Al F F F F F F Al Al F F F F F F Al Al F F F F F F Al Al F F F F F F Al Al F F F Co Co Co Co Co Co Co Co Co Co Co Co Co Co Co Co Co Co Co Co Co Co Co Co Co Co Co Co", "substrate_atoms": 48, "positions_from_the_learned_potential_A": [[4.31, 1.12, 7.3], [1.52, 2.05, 8.68], [1.11, 4.5, 8.62], [0.03, 0.99, 8.88], [2.39, 3.46, 9.23], [3.43, 4.88, 9.34], [3.85, 2.48, 9.39], [1.85, 3.39, 10.87], [0.47, 0.88, 10.73], [3.83, 4.3, 12.17], [3.35, 1.81, 12.17], [2.4, 3.29, 12.57], [0.01, 0.79, 12.49], [0.96, 2.27, 12.89], [1.44, 4.77, 12.89], [4.31, 0.69, 14.27], [2.88, 3.19, 14.27], [1.44, 1.61, 15.65], [0.96, 4.11, 15.65], [4.8, 0.59, 16.0], [2.4, 3.09, 16.0], [3.35, 4.57, 16.35], [3.84, 2.07, 16.35], [1.91, 2.99, 17.73], [0.48, 0.49, 17.73], [3.84, 3.91, 19.1], [3.35, 1.41, 19.1], [2.4, 2.89, 19.45], [4.8, 0.4, 19.45], [0.96, 1.88, 19.8], [1.44, 4.38, 19.8], [4.31, 0.3, 21.18], [2.88, 2.8, 21.18], [1.47, 1.2, 22.58], [0.96, 3.69, 22.59], [0.01, 0.19, 22.86], [2.42, 2.69, 22.91], [3.37, 4.17, 23.3], [3.86, 1.67, 23.3], [1.94, 2.59, 24.72], [0.55, 0.09, 24.6], [3.81, 3.56, 26.17], [3.34, 0.96, 26.1], [2.36, 2.48, 26.47], [0.03, 5.0, 26.24], [0.88, 1.44, 26.79], [1.35, 3.97, 26.82], [2.87, 2.35, 28.1], [2.81, 4.87, 40.7], [4.01, 3.62, 38.93], [2.81, 4.87, 37.16], [4.01, 3.62, 35.38], [2.81, 4.87, 33.61], [4.01, 3.62, 31.84], [2.81, 4.87, 30.06], [0.42, 4.87, 40.7], [1.61, 3.62, 38.93], [0.42, 4.87, 37.16], [1.61, 3.62, 35.38], [0.42, 4.87, 33.61], [1.61, 3.62, 31.84], [0.42, 4.87, 30.06], [2.81, 2.38, 40.7], [4.01, 1.13, 38.93], [2.81, 2.38, 37.16], [4.01, 1.13, 35.38], [2.81, 2.38, 33.61], [4.01, 1.13, 31.84], [2.81, 2.38, 30.06], [0.42, 2.38, 40.7], [1.61, 1.13, 38.93], [0.42, 2.38, 37.16], [1.61, 1.13, 35.38], [0.42, 2.38, 33.61], [1.61, 1.13, 31.84], [0.42, 2.38, 30.06]], "relaxed_positions_A": [[4.31, 1.12, 7.3], [1.52, 2.05, 8.68], [1.11, 4.5, 8.62], [0.03, 0.99, 8.88], [2.39, 3.46, 9.23], [3.43, 4.88, 9.34], [3.85, 2.48, 9.39], [1.85, 3.39, 10.87], [0.47, 0.88, 10.73], [3.83, 4.3, 12.17], [3.35, 1.81, 12.17], [2.4, 3.29, 12.57], [0.01, 0.79, 12.49], [0.96, 2.27, 12.89], [1.44, 4.77, 12.89], [4.31, 0.69, 14.27], [2.88, 3.19, 14.27], [1.44, 1.61, 15.65], [0.96, 4.11, 15.65], [4.8, 0.59, 16.0], [2.4, 3.09, 16.0], [3.35, 4.57, 16.35], [3.84, 2.07, 16.35], [1.91, 2.99, 17.73], [0.48, 0.49, 17.73], [3.84, 3.91, 19.1], [3.35, 1.41, 19.1], [2.4, 2.89, 19.45], [4.8, 0.4, 19.45], [0.96, 1.88, 19.8], [1.44, 4.38, 19.8], [4.31, 0.3, 21.18], [2.88, 2.8, 21.18], [1.45, 1.22, 22.55], [0.96, 3.7, 22.56], [0.01, 0.2, 22.89], [2.4, 2.7, 22.93], [3.36, 4.18, 23.27], [3.85, 1.68, 23.26], [1.93, 2.6, 24.68], [0.53, 0.1, 24.6], [3.81, 3.57, 26.05], [3.35, 0.99, 26.03], [2.38, 2.5, 26.46], [0.01, 5.01, 26.28], [0.91, 1.46, 26.75], [1.36, 3.98, 26.77], [2.93, 2.39, 28.06], [2.82, 4.87, 40.73], [4.02, 3.62, 38.96], [2.82, 4.87, 37.18], [4.02, 3.62, 35.41], [2.82, 4.87, 33.65], [4.02, 3.62, 31.86], [2.83, 4.88, 30.16], [0.42, 4.87, 40.73], [1.62, 3.62, 38.96], [0.42, 4.87, 37.18], [1.62, 3.62, 35.41], [0.42, 4.87, 33.65], [1.62, 3.62, 31.87], [0.43, 4.87, 30.15], [2.82, 2.37, 40.73], [4.02, 1.12, 38.96], [2.82, 2.37, 37.18], [4.02, 1.12, 35.41], [2.82, 2.37, 33.65], [4.02, 1.12, 31.86], [2.81, 2.38, 30.13], [0.42, 2.37, 40.73], [1.62, 1.12, 38.96], [0.42, 2.37, 37.18], [1.62, 1.12, 35.41], [0.42, 2.37, 33.65], [1.62, 1.13, 31.87], [0.42, 2.37, 30.17]], "largest_force_eV_per_A": 0.096}, "notes_on_the_results": {"known_limit": "Against measurements of liquid metals on crystals with a gap, this method's works of separation did worse than predicting no change. They are those of ideal, clean faces, and can be many times the measured ones, above all on diamond, SiC and nitrides. Our DFT code often warns that a k-mesh, which is shifted off Γ, lacks the crystal's symmetry. For 107 bulk crystals with that warning, the HSE06 gaps were within 0.1 eV of VASP's. Its effect on the slabs is untested. ", "warnings": ["AlF₃'s bare levels, and so the dipole, are those of its partly filled plane, and may be far from a real surface's. So may the line-up, where the crystals hardly bond."]}, "run_times": ["structure search with the learned potential PET-MAD and D3 (76 atoms): 228 s on 16 vCPUs (AMD EPYC).", "r²SCAN+rVV10 potentials and edges of a bulk crystal in our DFT code (8 atoms): 9 s on 16 vCPUs (AMD EPYC).", "HSE06 band edges of a bulk crystal in our DFT code (8 atoms): 10 s on 16 vCPUs (Intel Xeon).", "r²SCAN+rVV10 relaxation of a slab in our DFT code, 3 runs (28 to 76 atoms): 34 to 1,982 s each on 16 vCPUs (AMD EPYC, Intel Xeon).", "r²SCAN+rVV10 single point of a slab in our DFT code, 3 runs (28 to 76 atoms): 33 to 291 s each on 16 vCPUs (AMD EPYC)."]}